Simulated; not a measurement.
{"series": "Adsorption of the hydrides of group 16 on fluorinated monoclinic HfO₂(-111), with 18.3 F per nm²", "what_changes": "the element", "about": "These values are gathered from the members' own records, and the series may have further members that aren't given here. A pair of members is compared in the methods that have both. The methods disagree on it if two put it in opposite orders, each by more than any stated margin, and it's otherwise too close to tell if one is within that margin. Signs are counted likewise. A percentage is null where the mean size is within the margin. Agreement between methods doesn't show that they're right.", "quantities": [{"quantity": "adsorption energy, in eV", "methods_and_checks": ["Plane-wave PAW DFT, with one adsorbate in a periodic slab's cell. A learned potential proposed the poses, r²SCAN+rVV10 relaxed the best, and the other functionals took its lowest structure, which they relaxed again on metals and left as it was elsewhere, so another form may be lower in them. Each value is for the lowest structure found in which the adsorbate stays whole, counted from the clean slab and the free adsorbate, and is negative for binding. A member that reacted in every start, or in effect in its lowest structure, is missing. Reactions weren't searched for and no barrier was calculated, so a member with no remark on a lower product may be only metastable too. Members can also differ in their cell, as each one's coverage shows, and unlike surfaces in their slab's thickness and in how fully they're ended."], "members": [{"member": "H2O", "note": "0.8 per nm²; O bonded to the surface's Hf at 2.27 Å, hydrogen-bonded, with 1 Hf–F bond of the slab opened; counted from a metastable form of the clean slab; its class is unchecked against measurements", "r²SCAN+rVV10": -1.18, "rev-vdW-DF2": -0.97, "RPBE-D3": -0.72, "HSE06-D3": -1.12, "ωB97M-V": -1.15}, {"member": "H2S", "note": "0.8 per nm²; S bonded to the surface's Hf at 2.94 Å, with 1 Hf–F bond of the slab opened; counted from a metastable form of the clean slab; its class is unchecked against measurements", "r²SCAN+rVV10": -0.66, "rev-vdW-DF2": -0.52, "RPBE-D3": -0.38, "HSE06-D3": -0.72, "ωB97M-V": -0.63}, {"member": "H2Se", "note": "0.8 per nm²; Se bonded to the surface's Hf at 3.09 Å, with 1 Hf–F bond of the slab opened; counted from a metastable form of the clean slab; its class is unchecked against measurements", "r²SCAN+rVV10": -0.63, "rev-vdW-DF2": -0.5, "RPBE-D3": -0.38, "HSE06-D3": -0.73, "ωB97M-V": -0.6}], "agreement": {"margin": 0.05, "all methods": {"on_each_member's_sign": {"agree": 3, "disagree": 0}, "on_each_pair's_order": {"agree": 2, "disagree": 0, "too_close_to_tell": 1}}, "rev-vdW-DF2 against r²SCAN+rVV10": {"on_each_member's_sign": {"agree": 3, "disagree": 0}, "on_each_pair's_order": {"agree": 2, "disagree": 0, "too_close_to_tell": 1}, "mean_difference": 0.16, "mean_absolute_difference_as_percent_of_the_mean_size": 19.4, "mean_absolute_difference_in_changes_between_members_as_percent_of_their_mean_size": 14.5}, "RPBE-D3 against r²SCAN+rVV10": {"on_each_member's_sign": {"agree": 3, "disagree": 0}, "on_each_pair's_order": {"agree": 2, "disagree": 0, "too_close_to_tell": 1}, "mean_difference": 0.33, "mean_absolute_difference_as_percent_of_the_mean_size": 40.1, "mean_absolute_difference_in_changes_between_members_as_percent_of_their_mean_size": 38.2}, "HSE06-D3 against r²SCAN+rVV10": {"on_each_member's_sign": {"agree": 3, "disagree": 0}, "on_each_pair's_order": {"agree": 2, "disagree": 0, "too_close_to_tell": 1}, "mean_difference": -0.0333, "mean_absolute_difference_as_percent_of_the_mean_size": 8.9, "mean_absolute_difference_in_changes_between_members_as_percent_of_their_mean_size": 29.1}, "ωB97M-V against r²SCAN+rVV10": {"on_each_member's_sign": {"agree": 3, "disagree": 0}, "on_each_pair's_order": {"agree": 2, "disagree": 0, "too_close_to_tell": 1}, "mean_difference": 0.03, "mean_absolute_difference_as_percent_of_the_mean_size": 3.6, "mean_absolute_difference_in_changes_between_members_as_percent_of_their_mean_size": 0.0}}}]}